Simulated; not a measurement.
{"formula": "FrIn3Cl8", "space_group": "P-3m1", "property": "effective masses", "method": {"name": "r²SCAN+rVV10 without spin–orbit coupling or phonons, as the bare bands' conductivity masses, averaged over each edge's carriers at 300 K", "program": "The DFT code and BoltzTraP2 26.3.1"}, "notes": ["A carrier's mass is the harmonic mean over directions.", "The distance to the next band is the least at one k-point, among the states within 0.1 eV of the edge.", "Values are capped at 50 mₑ. A heavier mass is only rough, and the interpolation's noise can make it far too light.", "The remaining notes are on the crystal's structure and ground state.", "Nearly all the compounds of Fr from which the hull is built are copies of like elements' compounds, so a missing competing phase is likelier than usual.", "The gap of a halide in r²SCAN+rVV10 is typically 25 to 35% too narrow, by our tests."], "caution": "Some of these results are doubtful; see the notes after them.", "structure": {"cell": {"a": 7.489, "c": 10.367}, "sites": [["Fr", "1a", 0, 0, 0], ["In", "1b", 0, 0, 0.5], ["In", "2d", "1/3", "2/3", 0.1974], ["Cl", "2d", "1/3", "2/3", 0.9694], ["Cl", "6i", 0.162, 0.838, 0.2788]], "relaxed_in": "r²SCAN+rVV10", "starting_structure": "a guess, made by putting other elements into another crystal's structure, with its cell estimated from like compounds, by learned potentials and a fit to DFT's volumes"}, "values": {"electron_mass_mₑ": 0.52, "electron_masses_by_direction_mₑ": {"in the ab plane": 0.42, "along c": 0.95}, "electron_density_of_states_mass_mₑ": 0.53, "effective_density_of_conduction_states_at_300_K_per_cm3": 9.8e+18, "conduction_bottom_at": "A", "distance_to_the_next_conduction_band_eV": 1.11, "hole_mass_mₑ": 5.7, "hole_masses_by_direction_mₑ": {"in the ab plane": 3.9, "along c": "over 50"}, "hole_density_of_states_mass_mₑ": 7.2, "effective_density_of_valence_states_at_300_K_per_cm3": 4.8e+20, "valence_top_at": "K", "distance_to_the_next_valence_band_eV": 1.14}, "ground_state": {"method": "r²SCAN+rVV10", "program": "dft", "energy_above_hull_meV_per_atom": 123, "magnetic_order": "none"}, "notes_on_the_results": {"notes": ["Holes, whose edge lies at K: 3.92 mₑ in the ab plane and 62 along c, with a harmonic mean of 5.69. Their density-of-states mass, with all bands and valleys, is 7.17 mₑ. At the edge's own wavevector, the next band lies 1.36 eV lower. Among the states within 0.1 eV of the edge, that vertical distance falls to about 1.14 eV."], "on_the_method": {"known_error": "We have no test on bands as narrow as its holes', whose masses depend strongly on the functional, and whose real carriers often hop as small polarons, while in our tests the electrons' masses of 12 semiconductors were 8% off HSE06's."}}, "run_times": {"this_property": ["r²SCAN+rVV10 single point with band energies, 5 runs (12 atoms, 18 k-points): from 15 s (bands at 24 k-points) to 76 s (bands at 320 k-points) on 16 vCPUs (Intel Xeon), summing to 3.1 min.", "BoltzTraP2, band interpolation and Boltzmann transport (12 atoms, 2 bands, 205 irreducible k-points): 2 s on 4 vCPUs (Intel Xeon).", "Together these used 50 vCPU-minutes."]}}